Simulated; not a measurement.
{"formula": "K2HfTeSe2", "space_group": "Cmcm", "property": "effective masses", "method": {"name": "r²SCAN+rVV10 without spin–orbit coupling or phonons, as the bare bands' conductivity masses, averaged over each edge's carriers at 300 K", "program": "The DFT code and BoltzTraP2 26.3.1", "known_error": "In our tests against HSE06 with spin–orbit coupling, r²SCAN's mean masses were 8% off for the electrons of 12 semiconductors and 13% off for the holes of nine, which were mostly too light."}, "notes": ["A carrier's mass is the harmonic mean over directions.", "The distance to the next band is the least at one k-point, among the states within 0.1 eV of the edge.", "Spin–orbit coupling on its heavy atoms can change the masses markedly.", "Coordinates of k are in the reciprocal axes of the conventional cell.", "The remaining notes are on the crystal's structure and ground state.", "The gap in r²SCAN+rVV10 is typically 20 to 30% too narrow, by our tests."], "structure": {"cell": {"a": 12.028, "b": 9.294, "c": 7.048}, "sites": [["K", "8g", 0.1653, 0.1837, 0.25], ["Hf", "4c", 0, 0.5779, 0.25], ["Te", "4c", 0, 0.8655, 0.25], ["Se", "8e", 0.35, 0, 0]], "relaxed_in": "r²SCAN+rVV10", "starting_structure": "a guess, made by putting other elements into another crystal's structure, and relaxing or resizing it with learned potentials"}, "values": {"electron_mass_mₑ": 0.57, "electron_masses_by_direction_mₑ": {"along c": 0.22, "along a": 1.6, "along b": 5.8}, "electron_density_of_states_mass_mₑ": 1.1, "effective_density_of_conduction_states_at_300_K_per_cm3": 2.9e+19, "conduction_bottom_at": "zone-boundary point k = (1, 0, 0)", "distance_to_the_next_conduction_band_eV": 0.82, "hole_mass_mₑ": 0.73, "hole_masses_by_direction_mₑ": {"along b": 0.42, "along c": 0.67, "along a": 4.4}, "hole_density_of_states_mass_mₑ": 1.0, "effective_density_of_valence_states_at_300_K_per_cm3": 2.5e+19, "valence_top_at": "zone-boundary point k = (1, 0, 0)", "distance_to_the_next_valence_band_eV": 0.4}, "ground_state": {"method": "r²SCAN+rVV10", "program": "dft", "energy_above_hull_meV_per_atom": 0, "magnetic_order": "none"}, "notes_on_the_results": {"notes": ["The remaining notes are on the crystal's structure and ground state.", "The crystal's relaxation began in space group C2/c with 12 atoms in the primitive cell, and ended within 0.03 Å of the higher symmetry of space group Cmcm."]}, "run_times": {"this_property": ["r²SCAN+rVV10 single point with band energies, 6 runs (12 atoms, 24 k-points): from 8 s (bands at 43 k-points) to 24 s (bands at 320 k-points) on 16 vCPUs (AMD EPYC), summing to 99 s.", "BoltzTraP2, band interpolation and Boltzmann transport (12 atoms, 3 bands, 627 irreducible k-points): 31 s on 4 vCPUs (AMD EPYC).", "Together these used 28 vCPU-minutes."]}}